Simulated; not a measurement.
{"what": "Exchange of hydroxide, oxide or water for HF, to give Cr(VI) with 3 × fluoride, at a net charge of 0", "ligand": {"name": "fluoride", "as_a_neutral_molecule": "HF", "SMILES_without_its_movable_protons,_and_with_its_donors_numbered": "[F-:1]"}, "about": "An equilibrium in water at 25 °C and infinite dilution, of the sort that decides what wet etches, cleans and polishes dissolve and keep in solution. A complex here has one central atom, and is given in its lowest form found, with whatever number of bound waters that has. Ions and ligands are crossed to fill series, so many of these species would really precipitate, polymerise or react further, or form too slowly to be seen, and none of that is considered.", "series": ["Exchange of hydroxide, oxide or water for HF, to give M(VI) with 3 × fluoride, at a net charge of 0", "Exchange of hydroxide, oxide or water for L, with a charge of 0, to give Cr(VI) with 3 × L, at a net charge of 0", "Exchange of hydroxide, oxide or water for HF, to give Cr(VI) with n × fluoride, at a net charge of 0", "Exchange of hydroxide, oxide or water for HF, to give Cr(VI) with 3 × fluoride, at a net charge of q"], "method": "The learned potential OrbMol-v2, with a cheap continuum and corrections from DFT, searched the number of bound waters, the donors, the protons' places, the shape and the conformation. The lowest forms were then relaxed in B3LYP-D4 by PySCF, in C-PCM water with SMD's radii, with def2-SVP on H to F, def2-TZVP on heavier atoms (less the main groups' f functions), and diffuse functions on N, chalcogens and halogens.", "no_result": "No stable form of Cr(VI) with 3 × fluoride, at a net charge of 0, was found. As DFT relaxed it: in 9 attempts, a ligand came off the centre. That doesn't show that there is none.", "run_times": ["a search by a learned potential (OrbMol-v2, with a cheap continuum), with single points and forces by B3LYP-D4 in C-PCM water in PySCF, 2 runs (10 to 11 atoms): 67 to 105 s each on 8 vCPUs (AMD EPYC, Intel Xeon).", "relaxation of the likeliest forms by B3LYP-D4 in C-PCM water, in PySCF (11 atoms): 162 s on 8 vCPUs (Intel Xeon).", "a search by a learned potential (OrbMol-v2, with a cheap continuum), with single points by B3LYP-D4 in C-PCM water in PySCF, 2 runs (2 to 3 atoms): 18 to 21 s each on 8 vCPUs (AMD EPYC).", "relaxation of the likeliest forms by B3LYP-D4 in C-PCM water, in PySCF, 3 runs (2 to 10 atoms): 16 to 339 s each on 4 vCPUs (AMD EPYC, Intel Xeon).", "vibrations by B3LYP-D4 in C-PCM water, in PySCF, 5 runs (2 to 11 atoms): 5 to 255 s each on 4 vCPUs (AMD EPYC).", "def2-TZVPD single points in PySCF, in four functionals in SMD water, and in ωB97M-V also in C-PCM and a vacuum, 6 runs (2 to 11 atoms): 9 to 345 s each on 4 vCPUs (AMD EPYC, Intel Xeon).", "a search of outer waters by a learned potential (OrbMol-v2, with a cheap continuum), 5 runs (38 to 47 atoms): 374 to 958 s each on 32 vCPUs (AMD EPYC, Intel Xeon).", "relaxation with outer waters by B3LYP-D4 in C-PCM water, in PySCF, 7 runs (38 to 47 atoms): 313 to 1,982 s each on 16 vCPUs (AMD EPYC, Intel Xeon).", "a search of outer waters by a learned potential (OrbMol-v2, with a cheap continuum), with a closed-shell stand-in for the centre, 2 runs (41 to 47 atoms): 632 to 1,221 s each on 32 vCPUs (AMD EPYC).", "def2-TZVPD single points in PySCF, in three functionals in SMD water, 2 runs (41 to 47 atoms): 1,225 to 1,700 s each on 16 vCPUs (AMD EPYC, Intel Xeon).", "vibrations with outer waters by B3LYP-D4 in C-PCM water, in PySCF, 4 runs (38 to 41 atoms): 856 to 1,622 s each on 32 vCPUs (AMD EPYC, Intel Xeon).", "def2-TZVPD single points in PySCF, in three functionals in SMD water, 3 runs (38 atoms): 551 to 857 s each on 8 vCPUs (AMD EPYC, Intel Xeon)."]}